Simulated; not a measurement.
{"material": "R-3m BaGeF₆(11-20) on Pbcn CaB₂O₄(101)", "family": "junctions of semiconductors and insulators", "design": {"substrate": "CaB2O4", "film": "BaGeF6", "fit": 1}, "method": "One abrupt interface between two stoichiometric slabs in vacuum, at 0 K, with the film strained to the substrate. Indices are on the axes of each space group's standard setting. Each crystal was relaxed beforehand in r²SCAN+rVV10 in VASP. The learned potential PET-MAD ranked its faces and endings, and with D3 chose the arrangement, and but for magnetic metals and some other magnets set the film's thinning and inner displacements and each slab's far face, which DFT holds as they are. r²SCAN+rVV10 in our DFT code (PAW, 480 eV, dipole correction) relaxed up to 6 Å on each side of the interface, and the same atoms of each slab alone, for up to three pairs of endings. The values are those of the pair with the highest work of separation less the cost of its two cuts, which is the potential's less what the bare slabs gain in DFT. Band edges are those of the unstrained bulk crystals in HSE06, plus any spin–orbit shift from r²SCAN in VASP, lined up by the atoms' potentials in each slab's middle, and followed to the interface along any field there.", "check_against_measurements": {"summary": "The valence offsets were compared with published measurements on 103 pairs, whatever face was measured, and the conduction offsets on 40, many of them derived from measured gaps. They were 0.91 and 0.93 eV off (root mean square). Half of the valence offsets were within 0.38 eV, but 19 missed by over 1 eV, and the worst by 3.9 eV. Sorted afterwards, those with a face that is said to be made neutral by a partly filled plane, or with a warning of a field, did no better than predicting no change, and those with a gap of over 6 eV were about 1.2 eV off. The work and the dipole are unchecked. About a fifth of the library was added after this comparison: most of its magnets, ordered alloys and semimetals, every crystal of over 24 atoms, and those with Pr, Nd or a noble gas.", "properties": {"valence offset": {"bar": "missed, with a mean error in a change of 0.92 eV, against a bar of 0.35 and 1.76 for predicting no change", "least_change_taken_as_resolved": "0.95 eV"}, "conduction offset": {"bar": "missed, with a mean error in a change of 0.70 eV, against a bar of 0.35 and 1.42 for predicting no change", "least_change_taken_as_resolved": "0.95 eV"}}}, "warnings": ["Only those faces of CaB₂O₄ that have small cells were tried, so it may have one of lower energy.", "Nothing tests how far the two crystals would react in time, or whether this interface could be grown. Other faces, endings or oxygen contents can give very different values."], "caution": "Some of these results are doubtful; see the notes after them.", "substrate": {"formula": "CaB2O4", "space_group": "Pbcn", "lattice_lengths_A": [11.622, 4.276, 6.104], "face": "(101)", "cells_in_the_ending": 1, "outer_planes_before_relaxing": "O, BO at 0.4 Å, BO₂ at 0.9 Å, Ca₂ at 1.4 Å (the cut goes through a plane of BO₂, and leaves it partly filled, with BO)", "on_the_relaxed_bare_face": "each element's outermost atom lies at a depth of 0.0 Å for O, 0.3 Å for B and 1.5 Å for Ca", "hse06_gap_eV": 7.22, "r2scan_rvv10_gap_without_spin_orbit_coupling_eV": 5.96, "spin_orbit_coupling_included": false, "bare_ionisation_energy_eV": 8.23, "bare_electron_affinity_eV": 1.01}, "film": {"formula": "BaGeF6", "space_group": "R-3m", "lattice_lengths_A": [7.271, 7.271, 7.058], "face": "(11-20)", "cells_in_the_ending": 1, "outer_planes_before_relaxing": "F₂, BaGeF₂ at 1.3 Å, F₂ at 2.5 Å", "on_the_relaxed_bare_face": "each element's outermost atom lies at a depth of 0.0 Å for F, 1.2 Å for Ge and 1.4 Å for Ba", "note": "The lattice lengths are the unstrained crystal's, and the bare levels the strained film's.", "hse06_gap_eV": 8.56, "r2scan_rvv10_gap_without_spin_orbit_coupling_eV": 7.0, "spin_orbit_coupling_included": true, "bare_ionisation_energy_eV": 10.82, "bare_electron_affinity_eV": 2.27}, "fit": "4 cells of BaGeF₆(11-20) on 2 of CaB₂O₄(101), with [2-201] along [010], in 112.3 Å² and 356 atoms; the film is strained by −0.5% and −4.8% in the plane and +2.1% along its normal", "values": {"valence_offset_eV": -2.83, "conduction_offset_eV": -1.49, "work_of_separation_J_per_m2": 0.45, "shortest_distance_across_A": 2.19, "interface_dipole_eV": -0.23, "alignment": "staggered (type II), with the lower conduction edge in BaGeF₆ and the higher valence edge in CaB₂O₄"}, "standard_errors": {}, "definitions": {"valence_offset_eV": "The film's valence edge less the substrate's.", "conduction_offset_eV": "The film's conduction edge less the substrate's.", "work_of_separation_J_per_m2": "The energy to part the interface into two relaxed slabs, with the film still strained.", "shortest_distance_across_A": "The shortest distance between an atom of the substrate and one of the film.", "interface_dipole_eV": "How far joining raises the film's levels against the substrate's, from where a common vacuum level puts them."}, "search": ["the learned potential PET-MAD, with D3's dispersion, relaxed 32 placings, and has a work of separation of 0.50 J/m² for this one", "CaB₂O₄ ends, before relaxing and in one cell of its face, in O, BO at 0.4 Å, BO₂ at 0.9 Å, Ca₂ at 1.4 Å (the cut goes through a plane of BO₂, and leaves it partly filled, with BO)", "BaGeF₆ ends, before relaxing and in one cell of its face, in F₂, BaGeF₂ at 1.3 Å, F₂ at 2.5 Å"], "other_endings": [], "bonding": "shortest distance across 2.19 Å (F–B, the film's atom first); contacts within 1.17 times their covalent radii and 0.7 Å of both atoms' shortest: F–Ca 3.6 per nm² at 2.47–2.71 Å, Ba–O 4.5 per nm² at 2.56–3.22 Å, Ba–B 0.9 per nm² at 3.24 Å", "structure": {"cell_A": [[-8.553, 0.0, 0.0], [-4.276, -13.127, 0.0], [0.0, 0.0, 51.2]], "symbols": "O O B O O B Ca Ca B O O B O O O O B O O B Ca Ca B O O B O O O O B O O B Ca Ca B O O B O O O O B O O B Ca Ca B O O B O O O O B O O B Ca Ca B O O B O O O O B O O B Ca Ca B O O B O O O O B O O B Ca Ca B O O B O O O O B O O B Ca Ca B O O B O O O O B O O B Ca Ca B O O B O O O O B O O B Ca Ca B O O B O O O O B O O B Ca Ca B O O B O O O O B O O B Ca Ca B O O B O O O O B O O B Ca Ca B O O B O O O O B O O B Ca Ca B O O B O O F F Ba Ge F F F F F F Ba Ge F F F F F F Ba Ge F F F F F F Ba Ge F F F F F F Ba Ge F F F F F F Ba Ge F F F F F F Ba Ge F F F F F F Ba Ge F F F F F F Ba Ge F F F F F F Ba Ge F F F F F F Ba Ge F F F F F F Ba Ge F F F F F F Ba Ge F F F F F F Ba Ge F F F F F F Ba Ge F F F F F F Ba Ge F F F F F F Ba Ge F F F F F F Ba Ge F F F F F F Ba Ge F F F F F F Ba Ge F F F F", "substrate_atoms": 196, "positions_from_the_learned_potential_A": [[-7.39, -8.44, 7.18], [-4.89, -6.91, 6.89], [-7.83, -7.21, 7.1], [-7.03, -6.05, 7.31], [-5.24, -2.64, 7.95], [-5.67, -6.1, 7.64], [-7.57, -3.89, 8.26], [-7.38, -10.14, 8.45], [-5.65, -1.58, 8.6], [-5.26, -5.29, 8.64], [-7.04, -1.44, 8.81], [-7.8, -0.33, 9.12], [-4.9, -0.55, 9.19], [-5.34, -9.97, 9.48], [-7.36, -12.23, 9.4], [-7.84, -8.67, 10.18], [-4.95, -8.82, 10.05], [-5.7, -7.78, 10.52], [-7.57, -3.94, 10.55], [-7.08, -7.63, 10.69], [-5.25, -5.27, 10.9], [-5.45, -11.9, 10.87], [-7.13, -2.95, 11.3], [-7.52, -6.56, 11.33], [-5.75, -2.86, 11.52], [-4.99, -1.77, 11.92], [-7.89, -1.98, 11.96], [-7.41, -11.43, 12.19], [-5.43, -0.58, 12.29], [-4.95, -10.04, 12.59], [-7.84, -10.26, 12.63], [-7.09, -9.17, 13.05], [-5.26, -5.41, 13.24], [-5.7, -9.07, 13.25], [-7.58, -6.74, 13.62], [-7.39, -0.18, 13.62], [-5.7, -4.41, 13.99], [-5.26, -8.07, 14.0], [-7.09, -4.31, 14.19], [-7.84, -3.22, 14.62], [-4.95, -3.44, 14.65], [-5.43, -12.86, 14.94], [-7.4, -2.04, 15.01], [-7.88, -11.46, 15.3], [-4.99, -11.68, 15.33], [-5.74, -10.59, 15.75], [-7.57, -6.83, 15.94], [-7.13, -10.49, 15.95], [-5.25, -8.16, 16.32], [-5.44, -1.6, 16.32], [-7.13, -5.83, 16.7], [-7.57, -9.49, 16.71], [-5.74, -5.73, 16.89], [-4.99, -4.64, 17.32], [-7.88, -4.86, 17.35], [-7.4, -1.15, 17.64], [-5.43, -3.46, 17.71], [-4.95, -12.88, 18.0], [-7.84, -13.1, 18.03], [-7.09, -12.01, 18.46], [-5.26, -8.25, 18.65], [-5.7, -11.91, 18.66], [-7.58, -9.58, 19.03], [-7.39, -3.02, 19.03], [-5.7, -7.25, 19.4], [-5.26, -10.91, 19.41], [-7.09, -7.15, 19.6], [-7.84, -6.06, 20.02], [-4.95, -6.28, 20.05], [-5.44, -2.62, 20.35], [-7.4, -4.88, 20.43], [-7.9, -1.22, 20.66], [-5.0, -1.42, 20.71], [-5.76, -0.33, 21.09], [-7.54, -9.7, 21.33], [-7.14, -0.25, 21.31], [-5.23, -11.03, 21.72], [-5.47, -4.45, 21.78], [-7.09, -8.66, 22.02], [-7.58, -12.4, 22.1], [-5.7, -8.52, 22.13], [-4.93, -7.45, 22.56], [-7.84, -7.67, 22.64], [-7.39, -4.1, 23.21], [-5.38, -6.34, 23.17], [-4.99, -2.72, 23.5], [-7.84, -2.9, 23.56], [-7.09, -1.81, 23.98], [-5.08, -11.0, 23.92], [-5.7, -1.78, 24.26], [-7.64, -12.6, 24.4], [-7.28, -6.06, 24.39], [-5.7, -10.3, 24.86], [-5.22, -0.86, 25.07], [-7.09, -10.17, 24.77], [-7.91, -9.07, 25.12], [-4.96, -9.77, 25.92], [-7.41, -7.92, 25.56], [-3.11, -8.44, 7.18], [-9.17, -6.91, 6.89], [-3.55, -7.21, 7.1], [-2.76, -6.05, 7.31], [-0.96, -2.64, 7.95], [-9.94, -6.1, 7.64], [-3.3, -3.89, 8.26], [-11.65, -10.14, 8.45], [-1.37, -1.58, 8.6], [-9.54, -5.29, 8.64], [-2.76, -1.44, 8.81], [-3.52, -0.33, 9.12], [-0.62, -0.55, 9.19], [-9.61, -9.97, 9.48], [-11.63, -12.23, 9.4], [-3.57, -8.67, 10.18], [-9.22, -8.82, 10.05], [-9.98, -7.78, 10.52], [-3.29, -3.94, 10.55], [-2.81, -7.63, 10.69], [-9.53, -5.27, 10.9], [-9.73, -11.9, 10.87], [-2.86, -2.95, 11.3], [-3.24, -6.56, 11.33], [-1.47, -2.86, 11.52], [-0.72, -1.77, 11.92], [-3.61, -1.98, 11.96], [-11.68, -11.43, 12.19], [-1.16, -0.58, 12.29], [-9.22, -10.04, 12.59], [-3.56, -10.26, 12.63], [-11.36, -9.17, 13.05], [-9.54, -5.41, 13.24], [-9.98, -9.07, 13.25], [-3.3, -6.74, 13.62], [-3.11, -0.18, 13.62], [-9.98, -4.41, 13.99], [-9.54, -8.07, 14.0], [-2.81, -4.31, 14.19], [-3.56, -3.22, 14.62], [-9.22, -3.44, 14.65], [-9.7, -12.86, 14.94], [-3.13, -2.04, 15.01], [-12.16, -11.46, 15.3], [-9.27, -11.68, 15.33], [-10.02, -10.59, 15.75], [-3.29, -6.83, 15.94], [-11.41, -10.49, 15.95], [-9.53, -8.16, 16.32], [-1.16, -1.6, 16.32], [-2.85, -5.83, 16.7], [-3.29, -9.49, 16.71], [-10.02, -5.73, 16.89], [-9.27, -4.64, 17.32], [-3.61, -4.86, 17.35], [-3.13, -1.15, 17.64], [-1.15, -3.46, 17.71], [-9.22, -12.88, 18.0], [-12.11, -13.1, 18.03], [-11.36, -12.01, 18.46], [-9.54, -8.25, 18.65], [-9.98, -11.91, 18.66], [-3.3, -9.58, 19.03], [-3.11, -3.02, 19.03], [-9.98, -7.25, 19.4], [-9.54, -10.91, 19.41], [-2.81, -7.15, 19.6], [-3.56, -6.06, 20.02], [-9.22, -6.28, 20.05], [-1.17, -2.64, 20.4], [-3.12, -4.88, 20.42], [-3.62, -1.2, 20.66], [-0.73, -1.43, 20.72], [-1.48, -0.32, 21.06], [-3.22, -9.7, 21.33], [-2.86, -0.24, 21.32], [-9.54, -11.02, 21.74], [-9.77, -4.5, 21.83], [-2.81, -8.59, 21.93], [-11.86, -12.39, 22.07], [-9.99, -8.48, 22.16], [-9.23, -7.5, 22.75], [-3.57, -7.49, 22.29], [-3.18, -4.19, 23.2], [-9.63, -6.36, 23.35], [-9.23, -2.72, 23.47], [-3.62, -2.98, 23.55], [-2.86, -1.9, 23.91], [-9.69, -11.4, 23.99], [-1.47, -1.67, 23.93], [-11.95, -12.58, 24.39], [-3.21, -6.19, 24.42], [-10.02, -10.34, 24.74], [-1.11, -0.48, 24.32], [-11.28, -10.45, 25.41], [-3.7, -9.41, 25.35], [-9.27, -9.21, 24.86], [-3.49, -8.26, 24.82], [-8.53, -2.52, 44.31], [-4.78, -13.08, 44.3], [-4.51, -1.24, 42.93], [-8.78, -1.24, 43.12], [-7.04, -0.69, 43.11], [-1.97, -1.78, 43.07], [-0.53, -0.03, 41.79], [-8.45, -2.45, 41.8], [-5.78, -0.81, 40.54], [-3.25, -1.64, 40.53], [-7.18, -2.87, 39.33], [-10.39, -12.71, 39.26], [-1.2, -2.28, 39.29], [-7.81, -0.18, 39.27], [-3.25, -1.65, 38.01], [-5.75, -0.81, 38.01], [-8.43, -2.45, 36.84], [-0.58, -0.01, 36.83], [-4.5, -1.23, 35.56], [-8.78, -1.23, 35.57], [-7.07, -0.65, 35.57], [-1.93, -1.8, 35.56], [-0.58, -0.01, 34.29], [-8.43, -2.45, 34.3], [-5.76, -0.81, 33.12], [-3.25, -1.65, 33.12], [-7.16, -2.84, 31.89], [-10.36, -12.71, 31.85], [-1.18, -2.27, 31.89], [-7.79, -0.16, 31.8], [-3.19, -1.69, 30.56], [-5.73, -0.84, 30.61], [-8.57, -2.27, 29.37], [-4.92, -12.99, 29.24], [-11.98, -10.87, 28.26], [-8.78, -1.08, 28.0], [-7.06, -0.59, 28.18], [-1.95, -1.63, 27.84], [-4.55, -12.91, 26.75], [-8.4, -2.38, 26.85], [-5.32, -5.8, 44.31], [-5.85, -3.23, 44.3], [-9.85, -4.52, 42.93], [-5.57, -4.52, 43.12], [-3.84, -3.97, 43.11], [-7.31, -5.06, 43.07], [-5.87, -3.32, 41.79], [-5.25, -5.73, 41.8], [-2.57, -4.09, 40.54], [-8.6, -4.92, 40.53], [-3.97, -6.15, 39.33], [-2.9, -2.87, 39.26], [-6.55, -5.56, 39.29], [-4.6, -3.46, 39.27], [-8.6, -4.93, 38.01], [-2.55, -4.09, 38.01], [-5.22, -5.73, 36.84], [-5.92, -3.29, 36.83], [-9.85, -4.51, 35.56], [-5.57, -4.51, 35.57], [-3.87, -3.94, 35.57], [-7.28, -5.08, 35.56], [-5.92, -3.29, 34.29], [-5.22, -5.73, 34.3], [-2.55, -4.09, 33.12], [-8.59, -4.93, 33.12], [-3.93, -6.16, 31.91], [-2.88, -2.86, 31.86], [-6.5, -5.54, 31.86], [-4.58, -3.47, 31.78], [-8.47, -4.9, 30.57], [-2.49, -4.1, 30.62], [-5.41, -5.81, 28.66], [-6.13, -3.44, 28.68], [-4.63, -1.34, 27.82], [-5.61, -4.59, 27.39], [-3.89, -3.99, 27.59], [-7.33, -5.2, 27.09], [-5.84, -3.31, 26.2], [-5.13, -5.72, 26.05], [-10.67, -9.08, 44.31], [-2.64, -6.51, 44.3], [-6.65, -7.8, 42.93], [-10.92, -7.8, 43.12], [-9.18, -7.25, 43.11], [-4.1, -8.35, 43.07], [-2.67, -6.6, 41.79], [-10.59, -9.01, 41.8], [-7.92, -7.37, 40.54], [-5.39, -8.2, 40.53], [-9.32, -9.43, 39.33], [-8.25, -6.15, 39.26], [-3.34, -8.84, 39.29], [-9.95, -6.74, 39.27], [-5.39, -8.22, 38.01], [-7.89, -7.37, 38.01], [-10.57, -9.01, 36.84], [-2.71, -6.57, 36.83], [-6.64, -7.79, 35.56], [-10.92, -7.79, 35.57], [-9.21, -7.22, 35.57], [-4.07, -8.36, 35.56], [-2.72, -6.57, 34.29], [-10.56, -9.01, 34.3], [-7.9, -7.37, 33.12], [-5.39, -8.21, 33.12], [-9.31, -9.42, 31.91], [-8.19, -6.14, 31.86], [-3.31, -8.83, 31.96], [-9.9, -6.69, 31.76], [-5.27, -8.2, 30.58], [-7.8, -7.38, 30.63], [-10.76, -8.65, 29.64], [-2.87, -6.23, 29.31], [-9.76, -4.34, 28.28], [-10.92, -7.55, 28.21], [-9.21, -6.95, 28.39], [-4.06, -8.11, 28.01], [-2.47, -6.35, 26.82], [-10.4, -8.88, 27.23], [-7.46, -12.36, 44.31], [-7.99, -9.79, 44.3], [-11.99, -11.08, 42.93], [-7.71, -11.08, 43.12], [-5.98, -10.53, 43.11], [-9.45, -11.63, 43.07], [-8.01, -9.88, 41.79], [-7.38, -12.29, 41.8], [-4.71, -10.66, 40.54], [-10.74, -11.49, 40.53], [-6.11, -12.72, 39.33], [-5.04, -9.43, 39.26], [-8.69, -12.13, 39.29], [-6.74, -10.02, 39.27], [-10.73, -11.5, 38.01], [-4.68, -10.65, 38.01], [-7.36, -12.29, 36.84], [-8.06, -9.85, 36.83], [-11.99, -11.07, 35.56], [-7.71, -11.07, 35.57], [-6.0, -10.5, 35.57], [-9.42, -11.64, 35.56], [-8.06, -9.86, 34.29], [-7.36, -12.29, 34.3], [-4.69, -10.65, 33.12], [-10.73, -11.49, 33.12], [-6.1, -12.71, 31.85], [-5.01, -9.42, 31.87], [-8.66, -12.12, 31.88], [-6.71, -10.0, 31.8], [-10.67, -11.47, 30.59], [-4.62, -10.66, 30.64], [-7.54, -12.58, 29.36], [-8.24, -10.11, 29.54], [-6.72, -7.98, 28.06], [-7.81, -11.26, 28.23], [-6.11, -10.67, 28.35], [-9.51, -11.84, 28.02], [-8.15, -9.96, 27.11], [-7.41, -12.37, 26.82]], "relaxed_positions_A": [[-7.39, -8.44, 7.18], [-4.89, -6.91, 6.89], [-7.83, -7.21, 7.1], [-7.03, -6.05, 7.31], [-5.24, -2.64, 7.95], [-5.67, -6.1, 7.64], [-7.57, -3.89, 8.26], [-7.38, -10.14, 8.45], [-5.65, -1.58, 8.6], [-5.26, -5.29, 8.64], [-7.04, -1.44, 8.81], [-7.8, -0.33, 9.12], [-4.9, -0.55, 9.19], [-5.34, -9.97, 9.48], [-7.36, -12.23, 9.4], [-7.84, -8.67, 10.18], [-4.95, -8.82, 10.05], [-5.7, -7.78, 10.52], [-7.57, -3.94, 10.55], [-7.08, -7.63, 10.69], [-5.25, -5.27, 10.9], [-5.45, -11.9, 10.87], [-7.13, -2.95, 11.3], [-7.52, -6.56, 11.33], [-5.75, -2.86, 11.52], [-4.99, -1.77, 11.92], [-7.89, -1.98, 11.96], [-7.41, -11.43, 12.19], [-5.43, -0.58, 12.29], [-4.95, -10.04, 12.59], [-7.84, -10.26, 12.63], [-7.09, -9.17, 13.05], [-5.26, -5.41, 13.24], [-5.7, -9.07, 13.25], [-7.58, -6.74, 13.62], [-7.39, -0.18, 13.62], [-5.7, -4.41, 13.99], [-5.26, -8.07, 14.0], [-7.09, -4.31, 14.19], [-7.84, -3.22, 14.62], [-4.95, -3.44, 14.65], [-5.43, -12.86, 14.94], [-7.4, -2.04, 15.01], [-7.88, -11.46, 15.3], [-4.99, -11.68, 15.33], [-5.74, -10.59, 15.75], [-7.57, -6.83, 15.94], [-7.13, -10.49, 15.95], [-5.25, -8.16, 16.32], [-5.44, -1.6, 16.32], [-7.13, -5.83, 16.7], [-7.57, -9.49, 16.71], [-5.74, -5.73, 16.89], [-4.99, -4.64, 17.32], [-7.88, -4.86, 17.35], [-7.4, -1.15, 17.64], [-5.43, -3.46, 17.71], [-4.95, -12.88, 18.0], [-7.84, -13.1, 18.03], [-7.09, -12.01, 18.46], [-5.26, -8.25, 18.65], [-5.7, -11.91, 18.66], [-7.58, -9.58, 19.03], [-7.39, -3.02, 19.03], [-5.7, -7.25, 19.4], [-5.26, -10.91, 19.41], [-7.09, -7.15, 19.6], [-7.84, -6.06, 20.02], [-4.95, -6.28, 20.05], [-5.46, -2.62, 20.38], [-7.41, -4.89, 20.45], [-7.92, -1.21, 20.66], [-5.02, -1.41, 20.72], [-5.78, -0.32, 21.1], [-7.56, -9.7, 21.35], [-7.16, -0.24, 21.31], [-5.24, -11.01, 21.71], [-5.46, -4.45, 21.76], [-7.1, -8.66, 22.02], [-7.6, -12.39, 22.11], [-5.71, -8.52, 22.13], [-4.95, -7.45, 22.56], [-7.85, -7.66, 22.64], [-7.37, -4.08, 23.23], [-5.38, -6.34, 23.18], [-4.98, -2.72, 23.51], [-7.82, -2.88, 23.57], [-7.07, -1.79, 24.0], [-5.09, -10.99, 23.93], [-5.68, -1.78, 24.27], [-7.63, -12.59, 24.39], [-7.3, -6.07, 24.35], [-5.71, -10.3, 24.88], [-5.18, -0.88, 25.11], [-7.1, -10.16, 24.78], [-7.92, -9.06, 25.13], [-4.98, -9.78, 25.95], [-7.42, -7.9, 25.56], [-3.11, -8.44, 7.18], [-9.17, -6.91, 6.89], [-3.55, -7.21, 7.1], [-2.76, -6.05, 7.31], [-0.96, -2.64, 7.95], [-9.94, -6.1, 7.64], [-3.3, -3.89, 8.26], [-11.65, -10.14, 8.45], [-1.37, -1.58, 8.6], [-9.54, -5.29, 8.64], [-2.76, -1.44, 8.81], [-3.52, -0.33, 9.12], [-0.62, -0.55, 9.19], [-9.61, -9.97, 9.48], [-11.63, -12.23, 9.4], [-3.57, -8.67, 10.18], [-9.22, -8.82, 10.05], [-9.98, -7.78, 10.52], [-3.29, -3.94, 10.55], [-2.81, -7.63, 10.69], [-9.53, -5.27, 10.9], [-9.73, -11.9, 10.87], [-2.86, -2.95, 11.3], [-3.24, -6.56, 11.33], [-1.47, -2.86, 11.52], [-0.72, -1.77, 11.92], [-3.61, -1.98, 11.96], [-11.68, -11.43, 12.19], [-1.16, -0.58, 12.29], [-9.22, -10.04, 12.59], [-3.56, -10.26, 12.63], [-11.36, -9.17, 13.05], [-9.54, -5.41, 13.24], [-9.98, -9.07, 13.25], [-3.3, -6.74, 13.62], [-3.11, -0.18, 13.62], [-9.98, -4.41, 13.99], [-9.54, -8.07, 14.0], [-2.81, -4.31, 14.19], [-3.56, -3.22, 14.62], [-9.22, -3.44, 14.65], [-9.7, -12.86, 14.94], [-3.13, -2.04, 15.01], [-12.16, -11.46, 15.3], [-9.27, -11.68, 15.33], [-10.02, -10.59, 15.75], [-3.29, -6.83, 15.94], [-11.41, -10.49, 15.95], [-9.53, -8.16, 16.32], [-1.16, -1.6, 16.32], [-2.85, -5.83, 16.7], [-3.29, -9.49, 16.71], [-10.02, -5.73, 16.89], [-9.27, -4.64, 17.32], [-3.61, -4.86, 17.35], [-3.13, -1.15, 17.64], [-1.15, -3.46, 17.71], [-9.22, -12.88, 18.0], [-12.11, -13.1, 18.03], [-11.36, -12.01, 18.46], [-9.54, -8.25, 18.65], [-9.98, -11.91, 18.66], [-3.3, -9.58, 19.03], [-3.11, -3.02, 19.03], [-9.98, -7.25, 19.4], [-9.54, -10.91, 19.41], [-2.81, -7.15, 19.6], [-3.56, -6.06, 20.02], [-9.22, -6.28, 20.05], [-1.2, -2.63, 20.41], [-3.13, -4.88, 20.44], [-3.64, -1.19, 20.66], [-0.75, -1.42, 20.72], [-1.5, -0.31, 21.08], [-3.24, -9.7, 21.34], [-2.88, -0.23, 21.32], [-9.55, -11.01, 21.72], [-9.76, -4.49, 21.8], [-2.82, -8.59, 21.94], [-11.88, -12.39, 22.07], [-10.0, -8.48, 22.18], [-9.24, -7.49, 22.76], [-3.58, -7.48, 22.29], [-3.16, -4.18, 23.23], [-9.63, -6.36, 23.36], [-9.21, -2.69, 23.46], [-3.6, -2.97, 23.54], [-2.84, -1.87, 23.86], [-9.7, -11.4, 24.0], [-1.46, -1.65, 23.93], [-11.94, -12.56, 24.37], [-3.22, -6.21, 24.39], [-10.03, -10.34, 24.75], [-1.11, -0.48, 24.38], [-11.29, -10.45, 25.43], [-3.71, -9.42, 25.36], [-9.28, -9.21, 24.89], [-3.52, -8.27, 24.82], [-8.53, -2.52, 44.3], [-4.78, -13.08, 44.29], [-4.51, -1.24, 42.91], [-8.78, -1.24, 43.1], [-7.04, -0.69, 43.09], [-1.96, -1.78, 43.06], [-0.53, -0.03, 41.78], [-8.45, -2.45, 41.79], [-5.78, -0.81, 40.52], [-3.25, -1.64, 40.51], [-7.18, -2.87, 39.32], [-10.39, -12.72, 39.25], [-1.2, -2.28, 39.28], [-7.81, -0.18, 39.26], [-3.25, -1.65, 37.99], [-5.75, -0.81, 38.0], [-8.43, -2.45, 36.82], [-0.57, -0.01, 36.82], [-4.5, -1.23, 35.55], [-8.78, -1.23, 35.55], [-7.07, -0.65, 35.55], [-1.93, -1.8, 35.55], [-0.57, -0.01, 34.28], [-8.42, -2.45, 34.28], [-5.76, -0.81, 33.11], [-3.25, -1.65, 33.11], [-7.15, -2.83, 31.82], [-10.35, -12.71, 31.83], [-1.17, -2.27, 31.9], [-7.78, -0.16, 31.79], [-3.18, -1.68, 30.55], [-5.71, -0.83, 30.6], [-8.56, -2.28, 29.4], [-4.92, -12.99, 29.28], [-11.97, -10.87, 28.24], [-8.76, -1.08, 28.03], [-7.04, -0.59, 28.24], [-1.93, -1.63, 27.87], [-4.53, -12.9, 26.8], [-8.36, -2.38, 26.89], [-5.32, -5.8, 44.3], [-5.85, -3.23, 44.29], [-9.85, -4.52, 42.91], [-5.57, -4.52, 43.1], [-3.84, -3.97, 43.09], [-7.31, -5.06, 43.06], [-5.87, -3.32, 41.78], [-5.24, -5.73, 41.79], [-2.57, -4.09, 40.52], [-8.6, -4.92, 40.51], [-3.97, -6.15, 39.32], [-2.9, -2.87, 39.25], [-6.55, -5.56, 39.28], [-4.6, -3.46, 39.26], [-8.59, -4.93, 37.99], [-2.54, -4.09, 38.0], [-5.22, -5.73, 36.82], [-5.92, -3.29, 36.82], [-9.85, -4.51, 35.55], [-5.57, -4.51, 35.55], [-3.86, -3.94, 35.55], [-7.28, -5.08, 35.55], [-5.92, -3.29, 34.28], [-5.22, -5.73, 34.28], [-2.55, -4.09, 33.11], [-8.59, -4.93, 33.11], [-3.93, -6.16, 31.84], [-2.88, -2.86, 31.85], [-6.49, -5.54, 31.86], [-4.58, -3.47, 31.77], [-8.47, -4.9, 30.55], [-2.48, -4.09, 30.61], [-5.4, -5.78, 28.78], [-6.11, -3.4, 28.74], [-4.62, -1.33, 27.76], [-5.6, -4.59, 27.48], [-3.87, -3.99, 27.66], [-7.32, -5.18, 27.21], [-5.82, -3.34, 26.25], [-5.13, -5.77, 26.18], [-10.67, -9.08, 44.3], [-2.64, -6.51, 44.29], [-6.64, -7.8, 42.91], [-10.92, -7.8, 43.1], [-9.18, -7.25, 43.09], [-4.1, -8.35, 43.06], [-2.66, -6.6, 41.78], [-10.59, -9.01, 41.79], [-7.92, -7.37, 40.52], [-5.39, -8.2, 40.51], [-9.32, -9.43, 39.32], [-8.25, -6.15, 39.25], [-3.34, -8.84, 39.28], [-9.95, -6.74, 39.26], [-5.39, -8.22, 37.99], [-7.89, -7.37, 38.0], [-10.57, -9.01, 36.82], [-2.71, -6.57, 36.82], [-6.64, -7.79, 35.55], [-10.92, -7.79, 35.55], [-9.21, -7.22, 35.55], [-4.07, -8.36, 35.55], [-2.71, -6.57, 34.28], [-10.56, -9.01, 34.28], [-7.9, -7.37, 33.11], [-5.38, -8.21, 33.11], [-9.3, -9.42, 31.88], [-8.19, -6.14, 31.84], [-3.31, -8.83, 31.96], [-9.9, -6.69, 31.76], [-5.27, -8.2, 30.56], [-7.79, -7.38, 30.62], [-10.72, -8.64, 29.65], [-2.83, -6.23, 29.31], [-9.75, -4.33, 28.26], [-10.87, -7.55, 28.21], [-9.17, -6.95, 28.39], [-4.02, -8.1, 28.02], [-2.42, -6.36, 26.82], [-10.38, -8.89, 27.24], [-7.46, -12.36, 44.3], [-7.99, -9.79, 44.29], [-11.99, -11.08, 42.91], [-7.71, -11.08, 43.1], [-5.97, -10.53, 43.09], [-9.45, -11.63, 43.06], [-8.01, -9.88, 41.78], [-7.38, -12.29, 41.79], [-4.71, -10.66, 40.52], [-10.73, -11.49, 40.51], [-6.11, -12.72, 39.32], [-5.04, -9.43, 39.25], [-8.69, -12.13, 39.28], [-6.74, -10.02, 39.26], [-10.73, -11.5, 37.99], [-4.68, -10.65, 38.0], [-7.36, -12.29, 36.82], [-8.06, -9.85, 36.82], [-11.99, -11.07, 35.55], [-7.71, -11.07, 35.55], [-6.0, -10.5, 35.55], [-9.42, -11.64, 35.55], [-8.06, -9.86, 34.28], [-7.35, -12.29, 34.28], [-4.69, -10.65, 33.11], [-10.73, -11.49, 33.11], [-6.1, -12.71, 31.8], [-5.0, -9.42, 31.86], [-8.65, -12.12, 31.89], [-6.7, -10.0, 31.79], [-10.66, -11.47, 30.58], [-4.6, -10.65, 30.63], [-7.54, -12.58, 29.37], [-8.25, -10.12, 29.56], [-6.66, -7.96, 28.01], [-7.8, -11.25, 28.24], [-6.1, -10.66, 28.39], [-9.5, -11.82, 28.02], [-8.12, -9.94, 27.13], [-7.38, -12.35, 26.84]], "largest_force_eV_per_A": 0.073}, "notes_on_the_results": {"warnings": ["CaB₂O₄'s bare levels, and so the dipole, are those of its partly filled plane, and may be far from a real surface's. So may the line-up, where the crystals hardly bond.", "In the slab of BaGeF₆, the elements' potentials have shifted from the bulk's by amounts that differ by 0.28 eV, and their mean places its edges.", "The joined cell has rearranged, moving an atom of O in CaB₂O₄ by 1.2 Å, and another search could end elsewhere."]}, "run_times": ["structure search with the learned potential PET-MAD and D3 (356 atoms): 1,972 s on 16 vCPUs (AMD EPYC).", "r²SCAN+rVV10 potentials and edges of a bulk crystal in our DFT code, 2 runs (8 to 28 atoms): 5 to 9 s each on 16 vCPUs (AMD EPYC).", "HSE06 band edges of a bulk crystal in our DFT code (28 atoms): 10 s on 60 vCPUs (AMD EPYC).", "HSE06 band edges of a bulk crystal in our DFT code (8 atoms): 10 s on 16 vCPUs (Intel Xeon).", "r²SCAN+rVV10 relaxation of a slab in our DFT code, 3 runs (160 to 356 atoms): 154 to 1,865 s each on 16 vCPUs (Intel Xeon).", "r²SCAN+rVV10 single point of a slab in our DFT code (356 atoms): 365 s on 60 vCPUs (Intel Xeon).", "r²SCAN+rVV10 single point of a slab in our DFT code, 2 runs (160 to 196 atoms): 185 to 219 s each on 16 vCPUs (Intel Xeon)."]}